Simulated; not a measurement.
{"property": "local vibrational modes of a defect", "host": "α-quartz SiO₂", "formula": "SiO2", "defect": "S on a site of O", "symbol": "S_O", "charge": "0", "space_group_of_the_host": "P3_221", "series": ["Local modes of an atom on a site of O in α-quartz SiO₂", "Local modes of S_O in α-quartz SiO₂, by charge", "Local modes of S_O(0) across hosts"], "method": "Every value is calculated by DFT, and not measured, in the plane-wave PAW program VASP 6.6.1, and is in the meta-GGA r²SCAN unless it's under another method's name. The cell has 72 sites, on the lattice of r²SCAN in our DFT code, with one mean-value k-point, a cutoff of 500 eV and the PAW files O_GW_new, S_GW and Si. Each run began with a rough one in PBEsol. The form and spin that it starts from were the lowest at this charge in HSE06, in a search of many sites, shapes and spins in our DFT code, on an earlier build, in which this charge is stable for some Fermi levels. That leaves out states whose carrier spreads into the host's bands. Such a search misses a lower form in about 4% of cases. r²SCAN relaxed that start, and moved the light atom (S#1) by ±0.02 Å along three axes. The other force constants began as the perfect supercell's in r²SCAN, with guessed springs for new bonds. Those that a local mode needs were then calculated, by further moves along it, until at least 95% of it lay along calculated moves. That analysis is by our own code. To compare methods, the screened hybrid HSE06 and the GGAs PBEsol and RPBE were each set to relax the defect in that cell, and to move one light atom there along its stiffest axis. All keep that one lattice. Each method's own would change its values. There is no dispersion term, spin–orbit coupling, temperature or zero-point expansion of the lattice.", "lab_check": "For modes of heavier atoms, r²SCAN passed a check against 45 measured lines in semiconductors, with none in an oxide. It found no mode for one. Its harmonic values of the rest were 2.0% off on average and 9% at worst, and its changes between defects in one host were 8% off, with the right sign in 269 of the 270 that were over 3%. HSE06 was about 2% off, and PBEsol and RPBE 3 to 4% too low. Over both H and heavier atoms, 45 isotope shifts were 4.6% off. Most of the measured lines were read in abstracts, reviews and tables, and no mode in a gap of the host's bands was among them.", "known_error": "In 95 defects in oxides, nitrides and other crystals with wide gaps, a cell of about twice this size changed local modes by 0.5% on average and 2.6% at most, but for one that relaxed otherwise. A 2×2×2 k-mesh changed those of about 120 defects by 0.2% on average and 3% at most. Harder PAW files at 950 eV changed 115 defects' modes by 0.5% on average and 7% at most. Moving every atom changed three defects' by at most 0.2%. A mode near a band's edge can count as local in one cell and not in another, and one can be missed if it's weakly localised, above all in a gap, or if it lies mostly on a displaced neighbour. Under 1,000 cm⁻¹ HSE06's values, which come from its forces, are now and then rough. ", "definitions": "A local mode here lies outside the perfect crystal's phonon bands (over 1% above their top, or in a gap and 2.5% clear of them), and has at least 30% of its kinetic energy on the light atoms and their neighbours. The defect's other atoms may have modes of their own, which are given apart, and only where they were calculated and lie over 2% above the bands. The point group is that of the atoms within about 3 Å of the defect, to 0.05 Å. Modes that it makes degenerate are given as one, at their mean, since the cell's shape and its k-points can split them, and can lower the point group too. Wavenumbers are harmonic unless they're called anharmonic, and are for each element's commonest isotope. Whether a mode shows in infrared absorption or Raman scattering isn't calculated. A light atom's force constants and own wavenumbers are with every other atom held, along its three principal axes, and aren't lines of a spectrum. Its quartiles are those of the wavenumbers among which its kinetic energy along that axis is shared once all atoms move. Inside the host's bands these are rough, since they rest mostly on the perfect crystal's force constants, and are no sharp lines. A small v is a vacancy.", "structure_in_r²SCAN": {"shape": "One S lies 0.62 Å from a 2-fold site of O, with 2 Si at 2.07 to 2.08 Å.", "point_group": "C1", "atoms_Å": {"S#1": "0.000 0.000 0.000", "Si#2": "-1.788 0.877 0.569", "Si#3": "1.030 1.130 -1.413"}, "largest_force_left_eV/Å": 0.008}, "electrons_in_r²SCAN": {"net_spin_μB": 0, "least_gap_within_one_spin_at_the_k_point_eV": 5.87, "energies_of_other_net_spins_above_it_unrelaxed_eV": {"2 μB": 6.27}}, "top_of_the_host's_phonon_bands_in_r²SCAN": "1226 cm⁻¹, from the force constants of a perfect cell of 144 sites. Those lack the long-range field of the longest longitudinal optical waves, which may lie higher, or in a gap. Without that field a gap among the optical bands can also close, and a mode in it then isn't listed.", "local_modes": "In r²SCAN none was found about S#1, whose motion is shared among the host's own modes, or only weakly localised.", "light_atoms_in_r²SCAN": [{"atom": "S#1", "neighbours_Å": {"Si#2": 2.071, "Si#3": 2.082}, "angle_between_them_°": 113, "principal_axes": [{"axis": "0.84 0.03 -0.55", "force_constant_eV/Å²": 27.8, "own_wavenumber_cm⁻¹": 487, "quartiles_cm⁻¹": [300, 520, 570]}, {"axis": "0.30 -0.86 0.41", "force_constant_eV/Å²": 16.7, "own_wavenumber_cm⁻¹": 377, "quartiles_cm⁻¹": [220, 360, 420]}, {"axis": "-0.46 -0.51 -0.73", "force_constant_eV/Å²": 3.05, "own_wavenumber_cm⁻¹": 161, "quartiles_cm⁻¹": [70, 130, 170]}]}], "own_wavenumber_of_S#1_along_its_stiffest_axis": {"by_method_cm⁻¹": {"r²SCAN": 487, "HSE06": 488, "PBEsol": 470, "RPBE": 478}, "methods'_range_as_%_of_their_mean": 3.9}, "bonds_by_method_Å": {"mean from S#1 to Si#2 and Si#3": {"r²SCAN": 2.076, "HSE06": 2.073, "PBEsol": 2.082, "RPBE": 2.081}}, "host_crystal": {"primitive_cell_Å": ["4.9192 0.0000 0.0000", "-2.4596 4.2602 0.0000", "0.0000 0.0000 5.4160"], "supercell_matrices": {"72 sites": [[-1, -2, -1], [1, 2, -1], [2, 0, -1]]}}, "run_times": ["r²SCAN relaxation, force constants and local modes, in VASP, in the small cell (72 atoms): 1,497 s on 16 vCPUs (Intel Xeon).", "HSE06 relaxation and displacements, in VASP, in the small cell (72 atoms): 2,600 s on 16 vCPUs (AMD EPYC).", "PBEsol relaxation and displacements, in VASP, in the small cell (72 atoms): 223 s on 16 vCPUs (Intel Xeon).", "RPBE relaxation and displacements, in VASP, in the small cell (72 atoms): 401 s on 16 vCPUs (AMD EPYC).", "r²SCAN single point at another spin, in VASP, in the small cell (72 atoms): 92 s on 16 vCPUs (Intel Xeon)."]}